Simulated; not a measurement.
{"title": "Pd dissolved in Ti₃SiC₂", "series": ["Guests in Ti₃SiC₂, between the sites", "Guests in Ti₃SiC₂, on the C site", "Guests in Ti₃SiC₂, on the Si site", "Guests in Ti₃SiC₂, on the Ti site", "Pd in conducting carbides, between the sites", "Pd in conducting carbides, on a metal's site", "Pd in conducting carbides, on a non-metal's site"], "method": "Plane-wave PAW DFT in our DFT code, in a neutral periodic cell of the ideal crystal, of fixed size, at 0 K, with no zero-point energy or spin–orbit coupling. The learned potential PET-OMat-S 1.0 proposed starting structures, and gives none of the values. r²SCAN relaxed them with quicker settings: a 2×2×2 k-mesh, a smearing of 0.2 eV, coarser grids, larger cores for a host's late metals, and plane waves that fade out around 390 eV. r²SCAN's energies are single points at those structures, on a 6×6×4 mesh (interpolated from a coarser one) with that cutoff at 390 eV and a search for lower electronic and magnetic states, and are extrapolated from a smearing of 0.1 eV to none. PBEsol, RPBE and optB86b-vdW gave single points on the coarse mesh, with spin only where r²SCAN has moments and with those structures stretched to each one's own lattice, and take r²SCAN's correction for the mesh.", "definitions": "A solution energy is that of putting one guest atom in the crystal, and is positive where that costs energy. The guest comes from face-centred cubic Pd. A removed host atom joins its own pure element (hexagonal close-packed Ti; diamond-cubic Si; diamond), so energies for different sites aren't for one equilibrium. A relaxation volume is by how much the defect would swell the crystal at a fixed shape (which the bulk modulus also assumes), from the cell's pressure. The strain energy is roughly what that swelling would take off the solution energy, and hasn't been taken off.", "known_errors": "These solution energies haven't been checked against measurements. In tests, a final mesh 1.6 times as dense moved 9 solution energies by 0.03 eV on average (0.9% of their size, and 0.06 eV at most). Cells of twice the size moved 15 solution energies by 0.05 eV on average (1.4% of their size, and 0.19 eV at most). VASP in our DFT code's place moved 9 solution energies by 0.01 eV on average (0.3% of their size, and 0.03 eV at most).", "host": {"name": "Ti₃SiC₂", "structure": "layered MAX phase", "space_group": "P6_3/mmc (194)", "r²SCAN lattice constants, Å": [3.067, 3.067, 17.681], "r²SCAN bulk modulus, GPa": 193, "supercell": "192 sites, at least 12.27 Å from their images", "formation energy, eV per atom": {"r²SCAN": -0.97, "PBEsol": -0.93, "RPBE": -0.86, "optB86b-vdW": -0.93}, "r²SCAN mean Bader charges, e": {"Ti": 1.62, "Si": -1.04, "C": -1.92}}, "sites": {"on the Ti site": {"solution energy, eV": {"against pure Ti": {"r²SCAN": 3.06, "PBEsol": 2.95, "RPBE": 2.85, "optB86b-vdW": 2.96}}, "agreement": "r²SCAN, PBEsol, RPBE and optB86b-vdW put it from 2.85 to 3.06 eV, a spread of 7% of r²SCAN's value.", "in r²SCAN": {"guest's nearest atoms' distances, Å": {"C": [2.28, 2.28, 2.29], "Si": [2.53, 2.53, 2.53]}, "guest's Bader charge, e": -0.21, "guest's Bader volume, Å³": 15.9, "guest's moment, μB": 0.0, "relaxation volume, Å³": -0.1, "those distances in the perfect crystal, Å": {"C": [2.09, 2.09, 2.09], "Si": [2.7, 2.7, 2.7]}, "guest's distance from the site, Å": 0.28, "largest move of a host atom, Å": 0.05, "strain energy of the fixed cell, eV": 0.0, "atoms around the guest (x y z from it, Å)": "C 1.57 0.91 1.39; C 0.00 -1.81 1.39; C -1.58 0.91 1.39; Si -1.57 -0.91 -1.76; Si 0.00 1.81 -1.76; Si 1.57 -0.91 -1.76; Ti 3.05 0.01 0.28; Ti 1.52 -2.64 0.28; Ti 1.53 2.64 0.28; Ti -1.52 -2.64 0.28; Ti -1.53 2.64 0.28; Ti -3.05 0.01 0.28; Ti 1.52 -0.88 2.65; Ti 0.00 1.76 2.65; Ti -1.52 -0.87 2.65", "each Wyckoff site's energy over the lowest, with the quicker settings, eV": [["2a", 2.58], ["4f", 0.0]]}}, "on the Si site": {"solution energy, eV": {"against pure Si": {"r²SCAN": 0.39, "PBEsol": 0.79, "RPBE": 0.44, "optB86b-vdW": 0.63}}, "agreement": "r²SCAN, PBEsol, RPBE and optB86b-vdW put it from 0.39 to 0.79 eV, a spread of 103% of r²SCAN's value.", "in r²SCAN": {"guest's nearest atoms' distances, Å": {"Ti": [2.77, 2.77, 2.77, 2.77, 2.78, 2.78], "Si": [2.79, 2.79, 2.79, 2.79, 2.79, 2.79]}, "guest's Bader charge, e": -1.15, "guest's Bader volume, Å³": 19.7, "guest's moment, μB": 0.0, "relaxation volume, Å³": 6.2, "those distances in the perfect crystal, Å": {"Ti": [2.7, 2.7, 2.7, 2.7, 2.7, 2.7], "Si": [3.07, 3.07, 3.07, 3.07, 3.07, 3.07]}, "guest's distance from the site, Å": 0.01, "largest move of a host atom, Å": 0.29, "strain energy of the fixed cell, eV": 0.01, "atoms around the guest (x y z from it, Å)": "Ti -1.52 0.87 2.15; Ti -1.52 0.87 -2.15; Ti 1.53 0.87 -2.15; Ti 1.53 0.87 2.15; Ti 0.01 -1.76 2.15; Ti 0.01 -1.76 -2.15; Si -1.39 2.41 0.00; Si 2.79 -0.01 0.00; Si 1.40 2.41 0.00; Si -2.79 -0.01 0.00; Si 1.40 -2.41 0.00; Si -1.38 -2.42 0.00"}}, "on the C site": {"solution energy, eV": {"against pure C": {"r²SCAN": 5.3, "PBEsol": 5.17, "RPBE": 4.92, "optB86b-vdW": 5.14}}, "agreement": "r²SCAN, PBEsol, RPBE and optB86b-vdW put it from 4.92 to 5.30 eV, a spread of 7% of r²SCAN's value.", "in r²SCAN": {"guest's nearest atoms' distances, Å": {"Ti": [2.26, 2.26, 2.27, 2.76, 2.77, 2.77], "Si": [2.93, 2.94, 2.94]}, "guest's Bader charge, e": -1.17, "guest's Bader volume, Å³": 18.8, "guest's moment, μB": 0.0, "relaxation volume, Å³": 16.4, "those distances in the perfect crystal, Å": {"Ti": [2.09, 2.09, 2.09, 2.19, 2.19, 2.19]}, "guest's distance from the site, Å": 0.75, "largest move of a host atom, Å": 0.47, "strain energy of the fixed cell, eV": 0.07, "atoms around the guest (x y z from it, Å)": "Ti 0.01 2.20 -0.54; Ti -1.90 -1.11 -0.54; Ti 1.91 -1.10 -0.54; Ti -1.59 0.92 2.06; Ti 1.60 0.92 2.06; Ti 0.01 -1.85 2.06; Si -1.49 0.86 -2.37; Si 1.51 0.86 -2.37; Si 0.00 -1.74 -2.37; C -1.53 2.68 0.74; C -3.09 -0.01 0.74; C 1.55 2.68 0.75; C -1.55 -2.69 0.75; C 3.11 -0.01 0.74; C 1.56 -2.69 0.74"}}, "added, as an interstitial": {"solution energy, eV": {"r²SCAN": 0.38, "PBEsol": 0.51, "RPBE": 0.48, "optB86b-vdW": 0.62}, "agreement": "r²SCAN, PBEsol, RPBE and optB86b-vdW put it from 0.38 to 0.62 eV, a spread of 63% of r²SCAN's value.", "in r²SCAN": {"form": "The guest lies off the sites, 1.11 Å from the nearest. Empty or shared site: Si (1.1 Å from the guest). An atom of Si lies off the sites, 2.3 Å from the guest.", "guest's nearest atoms' distances, Å": {"Si": [2.3, 2.37, 2.51, 2.81], "Ti": [2.51, 2.51, 2.8, 2.81]}, "guest's Bader charge, e": -1.36, "guest's Bader volume, Å³": 19.6, "guest's moment, μB": 0.0, "relaxation volume, Å³": 13.7, "atoms around the guest (x y z from it, Å)": "Si 1.47 -1.76 0.00; Si -1.43 1.89 0.00; Si 1.87 1.67 0.00; Ti -1.30 -0.15 2.15; Ti -1.30 -0.15 -2.15; Ti 1.87 -0.18 -2.08; Ti 1.87 -0.18 2.08; Si -2.61 -1.04 0.00; Ti 0.28 2.45 -2.04; Ti 0.28 2.45 2.04; C 0.30 0.69 -3.17; C 0.30 0.69 3.17", "strain energy of the fixed cell, eV": 0.05}}}, "run_times": ["r²SCAN relaxation of the perfect supercell, in our DFT code (192 atoms): 189 s on 16 vCPUs (AMD EPYC).", "r²SCAN single points at the full cutoff, on the fine mesh with a search for lower electronic states, and on the coarse mesh, in our DFT code (192 atoms): 1,131 s on 32 vCPUs (AMD EPYC).", "single points in PBEsol, RPBE, optB86b-vdW, in our DFT code (192 atoms): 349 s on 8 vCPUs (AMD EPYC).", "relaxations of a reference crystal or molecule in each functional, in our DFT code, 10 runs (1 to 12 atoms): 4 to 38 s each on 8 vCPUs (AMD EPYC, Intel Xeon).", "a search for single sites' forms with the learned potential PET-OMat-S 1.0, which only proposes structures, 3 runs (192 atoms): 113 to 193 s each on 4 vCPUs (AMD EPYC).", "r²SCAN relaxations of one site, in our DFT code, 3 runs (192 atoms): 414 to 707 s each on 8 vCPUs (AMD EPYC 9755).", "r²SCAN single points at the full cutoff, on the fine mesh with a search for lower electronic states, and on the coarse mesh, in our DFT code, 7 runs (192 to 193 atoms): 50 to 62 s each on one H100.", "single points in PBEsol, RPBE, optB86b-vdW, in our DFT code, 4 runs (192 to 193 atoms): 15 to 37 s each on one H100.", "a search for forms and paths with the learned potential PET-OMat-S 1.0, which only proposes structures (193 atoms): 2,085 s on 8 vCPUs (AMD EPYC).", "a stretch of the search for the lowest path, which is many r²SCAN relaxations and elastic bands, in our DFT code (193 atoms): 394 s on one H100."]}